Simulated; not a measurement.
{"property": "segregation of a dopant, solute or vacancy to a planar fault", "host": "AlN", "host_structure": "wurtzite", "fault": "I1 stacking fault on (0 0 0 1)", "guest": "As on a site of Al, neutral", "series": ["Guests on sites of Al at the I1 stacking fault on (0 0 0 1) in wurtzite AlN"], "definition": "A segregation energy is that of the cell with the guest at a site, less that with it at the reference, 13.4 Å from the fault's middle. A negative one means that the fault binds the guest. The record is for this charge alone, which needn't be the stable one.", "method": "r²SCAN, with plane waves and PAW, in a fixed periodic cell of 264 sites, in which the faults lie 27 Å apart and the guest 10.8 Å from its images. The learned potential PET-MAD, which knows no charge, relaxed 24 starts, with the guest or its neighbours pushed off each site. r²SCAN relaxed every atom, from each ideal site, and from six pushes of the guest or a neighbour, shaken and without symmetry. The plane waves faded out smoothly about a cutoff of 510 eV, with Gaussian smearing of 0.01 eV, and energies are taken to zero width. The k-mesh was 2×2×1, shifted off Γ. The DFT code's search for lower electronic states ran on each final structure, and included magnetic ones. HSE06 and PBEsol repeated the main sites as single points on r²SCAN's structures, at 480 and 480 eV. The structures were scaled by 1.002 for PBEsol, which brings the pure host to that functional's own volume. There is no spin–orbit coupling, and no vibration or temperature. Neighbours are listed out to 2.30 Å, or to 1.22 times the nearest one's distance if that is more.", "known_errors": "No segregation energy has been checked against a measurement. Wider or longer cells moved ten guests' energies by 0.003 eV (3%) on average, and at most by 0.019. A search with about three times the starts, and harder shakes, changed one of 32 cases drawn at random by over 0.01 eV: an interstitial H, by 0.08. None of those guests had a lone pair.", "doubts": ["Some of these results are doubtful; see the notes after them."], "segregation_energy_on_the_site_nearest_the_fault's_middle_eV": {"r2SCAN": -0.262, "HSE06": -0.276, "PBEsol": -0.238}, "change_in_the_fault's_energy_for_each_percent_of_those_sites_mJ_per_m2": {"about": "It's an estimate for dilute guests spread at random, with no segregation. One part sums the energies on the 4 atomic planes of Al nearest the fault, and is uncertain by about 0.4, from the reference alone. The other is from the fault's own stress, as each per cent changes the lattice by +0.116%, taken as alike along all axes.", "r2SCAN": -2.9, "its_parts": {"from_the_lattice": 1.7}}, "relaxation_volume_at_the_reference_from_the_cell's_pressure_r2SCAN_ang3": 7.3, "clean_fault_r2SCAN": {"energy_mJ_per_m2": 105, "expansion_along_the_normal_ang": 0.036, "volume_for_each_site_ang3": 10.42}, "perfect_crystal_r2SCAN": {"space_group": "P6_3mc (186)", "unstrained_cell_to_which_the_indices_refer": {"a_ang": 3.107, "b_ang": 3.107, "c_ang": 4.979, "alpha": 90.0, "beta": 90.0, "gamma": 120.0}, "bulk_modulus_at_fixed_shape_and_sites_GPa": 211, "unstrained_gap_eV": 4.91}, "structures_r2SCAN": {"about": "The atoms are those nearest the guest, in Å from it, with z along the fault's normal.", "cell_ang": [[9.321, -5.382, 0.0], [0.0, 10.763, 0.0], [-1.554, 0.897, 27.42]], "at_a_height_of_-0.96_ang": ["As 0.000 0.000 0.000", "N 0.000 1.794 -0.727", "N -1.554 -0.897 -0.727", "N 1.554 -0.897 -0.727", "N 0.000 0.000 2.688", "Al 1.572 2.690 -0.025", "Al 3.116 0.016 -0.025", "Al -1.544 -2.707 -0.025", "Al 1.544 -2.707 -0.025", "Al -3.116 0.016 -0.025", "Al -1.572 2.690 -0.025", "N 0.000 0.000 -3.179", "Al 0.000 1.797 -2.625", "Al -1.556 -0.898 -2.625", "Al 1.556 -0.898 -2.625", "Al -1.578 0.911 2.619", "Al 1.578 0.911 2.620", "Al 0.000 -1.822 2.620"], "at_the_reference": ["As 0.000 0.000 0.000", "N 1.558 0.900 -0.731", "N 0.000 -1.799 -0.730", "N -1.558 0.900 -0.730", "N 0.000 0.000 2.657", "Al 1.552 2.700 -0.023", "Al 3.114 -0.006 -0.023", "Al -1.562 -2.694 -0.023", "Al 1.562 -2.694 -0.023", "Al -3.114 -0.006 -0.023", "Al -1.552 2.700 -0.023", "N 0.000 0.000 -3.177", "Al 1.557 0.899 -2.624", "Al 0.000 -1.798 -2.623", "Al -1.557 0.899 -2.623", "Al 1.579 0.912 2.611", "Al 0.000 -1.823 2.611", "Al -1.579 0.912 2.611"]}, "notes_on_the_results": {"doubts": ["The lowest form found isn't the same at every site, so a lower one may have been missed at some.", "The guest or a neighbour lies off its site at the reference, and some sites have another form or direction, which feels its images differently. In five such cases, the DFT code's r²SCAN energies in a cell with twice the sites differed by 0.01 to 0.04 eV (2 to 28%) at the main site, and by up to 0.09 eV at others."]}, "run_times": ["r²SCAN relaxation of the perfect crystal, in the DFT code (4 atoms): 10 s on 8 vCPUs (AMD EPYC).", "r²SCAN relaxation of a fault, with single points of it and of the perfect crystal, in the DFT code (22 atoms): 43 s on 16 vCPUs (AMD EPYC).", "a search of a guest's sites and forms on the learned potential PET-MAD (264 atoms): 174 s on 16 vCPUs (AMD EPYC).", "r²SCAN runs of the wide cell without a guest, in the DFT code, 2 runs (264 atoms): 51 to 72 s each on 16 vCPUs (AMD EPYC, Intel Xeon).", "r²SCAN relaxation and single point of a guest at one site, in the DFT code, 42 runs (264 atoms): 264 to 1,218 s each on 16 vCPUs (AMD EPYC, AMD EPYC 9R45, Intel Xeon, Intel Xeon 6975P-C).", "HSE06 single points on r²SCAN's structures, in the DFT code (264 atoms): 62 s on one H100.", "PBEsol search for the perfect crystal's volume, in the DFT code (4 atoms): 4 s on 8 vCPUs (AMD EPYC).", "PBEsol single points on r²SCAN's structures, in the DFT code, 3 runs (264 atoms): 107 to 216 s each on 16 vCPUs (AMD EPYC, AMD EPYC 9755)."]}